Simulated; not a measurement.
{"formula": "LaAtBr2", "space_group": "P2_1/m", "property": "Bader charges", "method": {"name": "r²SCAN+rVV10, with Bader's analysis of the density", "program": "our DFT code", "known_error": "In our tests on over 100 crystals, our DFT code's and VASP's mean charges of an element differed by 0.01 e in the median, and by about 0.3 e at most, in perchlorates, where our DFT code's match a calculation with all the electrons."}, "notes": ["A Bader charge is not an oxidation state: in a salt it's usually smaller, and in an alloy it also counts how the atoms share the space.", "Our own script averages the atoms' charges, and gives any maximum of the density on a bond between two like atoms of a non-metal or metalloid to those atoms.", "The values leave out spin–orbit coupling.", "The remaining notes are on the crystal's structure and ground state.", "Nearly all the compounds of At from which the hull is built are copies of like elements' compounds, so a missing competing phase is likelier than usual.", "Spin–orbit coupling, left out unless a result names it, is strong in At. In our r²SCAN tests it raised four astatides' formation energies by 0.2 eV per At atom, lowered KAtF₄'s by as much, and narrowed the astatides' gaps by up to 0.9 eV.", "The gap of a halide in r²SCAN+rVV10 is typically 25 to 35% too narrow, by our tests.", "With spin–orbit coupling a gap in r²SCAN+rVV10 is usually too narrow, so it needn't be nearer the real one than the gap without."], "values": {"mean_charges_e": {"La": 1.95, "At": -0.56, "Br": -0.69}, "mean_basin_volumes_Å3": {"La": 21.6, "At": 49.2, "Br": 32.5}}, "structure": {"cell": {"a": 7.791, "b": 4.607, "c": 8.355, "beta": 114.88}, "sites": [["La", "2e", 0.1746, 0.25, 0.3391], ["At", "2e", 0.7593, 0.25, 0.9306], ["Br", "2e", 0.0987, 0.25, 0.6821], ["Br", "2e", 0.6035, 0.25, 0.4085]], "relaxed_in": "r²SCAN+rVV10", "starting_structure": "a guess, made by putting other elements into another crystal's structure, with its cell estimated from like compounds, by learned potentials and a fit to DFT's volumes"}, "ground_state": {"method": "r²SCAN+rVV10", "program": "our DFT code", "energy_above_hull_meV_per_atom": 1, "magnetic_order": "none"}, "run_times": {"this_property": ["Our DFT code, r²SCAN+rVV10 single point with Bader charges (8 atoms, 144 k-points): 54 s on 4 vCPUs (Intel Xeon)."]}}